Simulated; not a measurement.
{"formula": "Sc2GaSi", "space_group": "Amm2", "property": "Bader charges", "method": {"name": "r²SCAN, with Bader's analysis of the density", "program": "our DFT code", "known_error": "In our tests on over 100 crystals, our DFT code's and VASP's mean charges of an element differed by 0.01 e in the median, and by about 0.3 e at most, in perchlorates, where our DFT code's match a calculation with all the electrons."}, "notes": ["A Bader charge is not an oxidation state: in a salt it's usually smaller, and in an alloy it also counts how the atoms share the space.", "Our own script averages the atoms' charges, and gives any maximum of the density on a bond between two like atoms of a non-metal or metalloid to those atoms.", "Electrons between the atoms, as in an electride, count as an atom's unless the density has a maximum there."], "structure": {"cell": {"a": 3.765, "b": 4.029, "c": 10.028}, "sites": [["Sc", "2a", 0, 0, 0], ["Sc", "2b", 0.5, 0, 0.2772], ["Ga", "2a", 0, 0, 0.7191], ["Si", "2b", 0.5, 0, 0.5579]], "relaxed_in": "r²SCAN", "starting_structure": "a guess, made by putting other elements into a known structure and scaling its cell"}, "values": {"mean_charges_e": {"Sc": 1.49, "Ga": -1.34, "Si": -1.65}, "mean_basin_volumes_Å3": {"Sc": 12.2, "Ga": 24.9, "Si": 26.7}}, "ground_state": {"method": "r²SCAN", "program": "our DFT code", "energy_above_hull_meV_per_atom": 0, "magnetic_order": "none"}, "run_times": {"this_property": ["Our DFT code, r²SCAN single point with Bader charges (4 atoms, 2,880 k-points): 48 s on 4 vCPUs (Intel Xeon)."]}}